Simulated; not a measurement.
{"subject": "Diffusion of C as an interstitial along the coincidence interface of Si-terminated NiSi2(111) with Si-terminated 3C-SiC(111)", "series": ["Interstitials diffusing along the coincidence interface of Si-terminated NiSi2(111) with Si-terminated 3C-SiC(111), in which the moving element changes", "Diffusion of C as an interstitial along interfaces of NiSi2 (fluorite), in which the liner or cap changes"], "method": "Plane-wave PAW r²SCAN, at a cutoff of 480 eV, with no spin–orbit coupling, zero-point energy, tunnelling or entropy. The periodic cell has 212 sites and one defect, 11.4 Å from its images. Its size is fixed, as are the atoms at its second interface, 12.8 Å away through the NiSi2 and 10.1 Å on the other side. The perfect crystal's cell has 96 sites, and meshes that are about as dense. A learned potential proposed the defect's forms and the hops between them, some of several atoms at once, from 4.5 Å into the NiSi2, where heights are negative, to 1.0 Å beyond the interface. The guest wasn't tried on the sites of the SiC or inside that, where it may lie lower. An optimiser of ours then relaxed on r²SCAN's forces the forms that might be lowest, and the forms and saddles of the lowest routes, aiming at 0.03 eV/Å, on 4 k-points and with a Gaussian smearing of 0.25 eV. Those runs had no spin. Hops in which atoms pass from site to site in a ring round the cell, or that take an antisite about half its width from the rest of the defect, were left out. Each relaxed hop was traced from end to end, in steps that move no atom by more than about 1 Å, so a short one may have no points but its ends and its top. No frequencies were calculated. Each energy is a single point on 24 k-points, with a search for lower electronic states, extrapolated from a smearing of 0.15 eV. There the program solves a few k-points and interpolates to the rest, and the search's trials take a coarser mesh. The other methods are such single points on r²SCAN's deciding structures, on 24 k-points, scaled to their own volume of NiSi2: PBEsol (390 eV, lengths × 1.0007) and RPBE (390 eV, lengths × 1.0174). Lengths, charges and moments are r²SCAN's. A route is a chain of hops that carries C on without end, at least partly along the named direction, and its migration barrier is its highest point over that defect's lowest form. Each migration barrier counts from the lowest state in its own cell, so where the interface binds the mover it can have a higher one than the crystal and still carry more.", "known_errors": "In random cases without a gap, a second search, twice as hard and on another potential, changed the easiest direction's value by 0.03 eV on average (2% of the mean value), and by over 0.1 eV in 4 of 32, and the other direction's by 0.02 eV on average (1% of the mean value), and by over 0.1 eV in 3 of 32. In tests, mostly of metals' grain boundaries, a new search in a cell of about twice the area changed the easiest direction's value by 0.15 eV on average (8% of the mean value), and by over 0.1 eV in 7 of 12, and the other direction's by 0.13 eV on average (6% of the mean value), and by over 0.1 eV in 3 of 11. One ordered boundary or interface at 0 K isn't a real one, which is more disordered and has many routes. ", "lab_check": "This sort missed its lab check, of activation energies along wires' interfaces. Differences between liners or caps were off by 0.39 eV, or 128% of their measured size. Real liners and caps are often amorphous, and ours are crystals.", "clean_interface": {"method": "r²SCAN", "surface_cells_of_wire_and_partner": [9, 13], "angle_between_their_shortest_lattice_vectors_deg": 13.9, "wire_strain_percent": 0, "partner_principal_strains_percent": [2.9, 2.9], "wire_thickness_A": 12.8, "partner_thickness_A": 10.1, "wire_atoms_in_a_full_layer": 27, "wire_atoms_added_at_the_interface": 0, "wires_outer_layers": [{"atoms": 27, "spacing_from_the_partners_first_layer_A": 2.88}], "pairs_across_the_interface": {"Ni-C": {"shortest_A": 3.58}, "Ni-Si": {"shortest_A": 2.62, "within_2.82_A": {"pairs_per_nm2": 2.7, "mean_A": 2.62}}, "Si-C": {"shortest_A": 3.05}, "Si-Si": {"shortest_A": 2.33, "within_2.66_A": {"pairs_per_nm2": 8.8, "mean_A": 2.41}}}, "a_layer_of_the_wire": "It has 3 planes, over which its values are means. The outermost plane is 2.20 Å from the partner's first layer.", "work_of_separation_J_m2": 2.63, "work_of_adhesion_against_a_perfect_face_J_m2": 2.63, "work_of_parting_one_layer_within_the_wire_J_m2": 2.3, "found_by": "learned potentials' searches over translations and the number of the wire's formula units, with the lowest forms relaxed in r²SCAN. The orientation and termination were chosen, and the interface was kept sharp."}, "in_the_perfect_crystal": [{"defect": "C as an interstitial", "searched": {"PET-MAD": {"starts": 19, "forms": 1, "paths": 28}, "r²SCAN": {"forms": 1, "paths": 3, "further_tops_looked_at": 5}}, "forms": [{"form": "A", "C": {"neighbours_A": {"Si": [1.78, 1.85, 1.86], "Ni": [1.91]}, "next_atom_beyond_those_A": 2.6, "Voronoi_volume_A3": 10.0, "Bader_charge_e": -2.5}, "over_the_lowest_form_eV": {"r²SCAN": 0.0}}], "main_hops": [{"hop": 1, "between_forms": ["A", "A"], "atoms_that_move_A": [["C", 0.8]], "C_at_the_top": {"neighbours_A": {"Si": [1.82, 1.82, 2.06, 2.09], "Ni": [1.9]}, "next_atom_beyond_those_A": 2.88, "Voronoi_volume_A3": 9.7, "Bader_charge_e": -2.49}, "top_over_its_two_ends_eV": {"r²SCAN": [0.15, 0.15]}, "top_over_the_lowest_form_eV": {"r²SCAN": 0.15}}, {"hop": 2, "between_forms": ["A", "A"], "atoms_that_move_A": [["C", 1.4]], "C_at_the_top": {"neighbours_A": {"Si": [1.76, 1.76], "Ni": [1.83]}, "next_atom_beyond_those_A": 2.72, "Voronoi_volume_A3": 11.3, "Bader_charge_e": -2.02}, "top_over_its_two_ends_eV": {"r²SCAN": [0.52, 0.52]}, "top_over_the_lowest_form_eV": {"r²SCAN": 0.52}}, {"hop": 3, "between_forms": ["A", "A"], "atoms_that_move_A": [["C", 1.23], ["Si", 0.88]], "C_at_the_top": {"neighbours_A": {"Si": [1.76, 1.76], "Ni": [2.1, 2.14]}, "next_atom_beyond_those_A": 2.62, "Voronoi_volume_A3": 10.1, "Bader_charge_e": -2.24}, "top_over_its_two_ends_eV": {"r²SCAN": [0.57, 0.57]}, "top_over_the_lowest_form_eV": {"r²SCAN": 0.57}}], "lowest_route_in_any_direction": {"hops_in_a_repeat": 4, "repeat_A": 3.8, "highest_hop": 3, "migration_barrier_eV": {"r²SCAN": 0.57, "PBEsol": 0.5, "RPBE": 0.45}}}], "at_the_interface": [{"defect": "C as an interstitial", "searched": {"PET-MAD": {"starts": 145, "forms": 77, "paths": 689}, "r²SCAN": {"forms": 12, "paths": 11, "further_tops_looked_at": 5}}, "forms": [{"form": "A", "C": {"height_A": -0.75, "neighbours_A": {"Si": [1.81, 1.91, 1.99], "Ni": [2.04, 2.15]}, "next_atom_beyond_those_A": 2.97, "Voronoi_volume_A3": 10.1}, "atoms_between_sites": ["C", "Si"], "host_atoms_well_off_their_sites": 1, "over_the_lowest_form_eV": {"r²SCAN": 0.0}}, {"form": "B", "C": {"height_A": -0.45, "neighbours_A": {"Si": [1.76, 1.85, 1.92], "Ni": [1.89]}, "next_atom_beyond_those_A": 2.77, "Voronoi_volume_A3": 10.8}, "over_the_lowest_form_eV": {"r²SCAN": 0.2}}, {"form": "C", "C": {"height_A": -0.64, "neighbours_A": {"Si": [1.82, 1.83, 1.92], "Ni": [1.96]}, "next_atom_beyond_those_A": 2.86, "Voronoi_volume_A3": 11.1}, "over_the_lowest_form_eV": {"r²SCAN": 0.22}}, {"form": "D", "C": {"height_A": -2.27, "neighbours_A": {"Si": [1.82, 1.85, 1.9], "Ni": [2.09, 2.15]}, "next_atom_beyond_those_A": 2.85, "Voronoi_volume_A3": 10.2}, "over_the_lowest_form_eV": {"r²SCAN": 1.15}}, {"form": "E", "C": {"height_A": -3.21, "neighbours_A": {"Si": [1.88, 1.94, 2.0], "Ni": [2.1, 2.13]}, "next_atom_beyond_those_A": 2.85, "Voronoi_volume_A3": 11.1, "Bader_charge_e": -2.12}, "over_the_lowest_form_eV": {"r²SCAN": 1.34}}, {"form": "F", "C": {"height_A": -1.58, "neighbours_A": {"Si": [1.78, 1.81, 1.88], "Ni": [1.97, 2.09]}, "next_atom_beyond_those_A": 3.12, "Voronoi_volume_A3": 9.8}, "over_the_lowest_form_eV": {"r²SCAN": 1.37}}], "main_hops": [{"hop": 1, "between_forms": ["A", "B"], "atoms_that_move_A": [["C", 2.46], ["Si", 0.88]], "C_at_the_top": {"height_A": -0.29, "neighbours_A": {"Si": [1.76, 1.83], "Ni": [2.0]}, "next_atom_beyond_those_A": 2.34, "Voronoi_volume_A3": 10.8}, "top_over_its_two_ends_eV": {"r²SCAN": [1.59, 1.39]}, "top_over_the_lowest_form_eV": {"r²SCAN": 1.59}}, {"hop": 2, "between_forms": ["E", "E"], "atoms_that_move_A": [["C", 1.26]], "C_at_the_top": {"height_A": -3.17, "neighbours_A": {"Si": [1.98, 2.0, 2.44, 2.49], "Ni": [2.05, 2.23, 2.48]}, "next_atom_beyond_those_A": 2.99, "Voronoi_volume_A3": 11.7, "Bader_charge_e": -1.59}, "top_over_its_two_ends_eV": {"r²SCAN": [0.28, 0.28]}, "top_over_the_lowest_form_eV": {"r²SCAN": 1.62}}, {"hop": 3, "between_forms": ["E", "D"], "atoms_that_move_A": [["C", 1.19]], "C_at_the_top": {"height_A": -2.89, "neighbours_A": {"Si": [1.89, 1.9], "Ni": [2.09, 2.2]}, "next_atom_beyond_those_A": 2.4, "Voronoi_volume_A3": 11.4, "Bader_charge_e": -1.81}, "top_over_its_two_ends_eV": {"r²SCAN": [0.31, 0.5]}, "top_over_the_lowest_form_eV": {"r²SCAN": 1.64}}, {"hop": 4, "between_forms": ["F", "C"], "atoms_that_move_A": [["C", 2.03]], "C_at_the_top": {"height_A": -1.03, "neighbours_A": {"Si": [1.82, 1.97, 2.0], "Ni": [1.98]}, "next_atom_beyond_those_A": 2.47, "Voronoi_volume_A3": 10.2}, "top_over_its_two_ends_eV": {"r²SCAN": [0.46, 1.62]}, "top_over_the_lowest_form_eV": {"r²SCAN": 1.84}}], "lowest_route_along_[-101]": {"hops_in_a_repeat": 18, "repeat_A": {"[-101]": 17.14, "[1-21]": 9.9}, "highest_hop": 4, "migration_barrier_eV": {"r²SCAN": 1.84, "PBEsol": 1.63, "RPBE": 1.53}}, "lowest_route_along_[1-21]": {"hops_in_a_repeat": 18, "repeat_A": {"[-101]": 17.14, "[1-21]": 9.9}, "highest_hop": 4, "migration_barrier_eV": {"r²SCAN": 1.84, "PBEsol": 1.63, "RPBE": 1.53}}}], "result": {"in the perfect crystal": {"migration_barrier_eV": {"r²SCAN": 0.57, "PBEsol": 0.5, "RPBE": 0.45}}, "along [-101]": {"migration_barrier_eV": {"r²SCAN": 1.84, "PBEsol": 1.63, "RPBE": 1.53}}, "along [1-21]": {"migration_barrier_eV": {"r²SCAN": 1.84, "PBEsol": 1.63, "RPBE": 1.53}}, "segregation_energy_eV_negative_if_bound": {"r²SCAN": -1.87, "PBEsol": -1.62, "RPBE": -1.68}, "easiest_top_over_the_lowest_state_in_the_perfect_crystal_eV": {"r²SCAN": -0.04, "PBEsol": 0.01, "RPBE": -0.15}, "easiest_direction_less_the_perfect_crystal_eV": {"r²SCAN": 1.27, "PBEsol": 1.13, "RPBE": 1.07}, "agreement": "The methods agree on the sign. In r²SCAN, PBEsol and RPBE the migration barrier is higher along the interface. They span 0.20 eV, or 16% of the largest.", "with_the_segregation_energy_counted": {"about": "That difference plus the segregation energy is the change in the activation energy of the flux that this defect carries, while it's dilute and in equilibrium with the perfect crystal. A strongly bound one soon fills its sites, and then gains less. Another defect may carry more.", "easiest_direction_less_the_perfect_crystal_eV": {"r²SCAN": -0.6, "PBEsol": -0.49, "RPBE": -0.6}, "agreement": "The methods agree on the sign. In r²SCAN, PBEsol and RPBE that flux has a lower activation energy along the interface. They span 0.11 eV, or 18% of the largest."}, "log10_rates": {"about": "The common logarithm of (kT/h) exp(−E/kT), per second, with that migration barrier as E. The prefactor is assumed, and entropies and correlation are left out, so it may be off by a few powers of ten. It's for a defect that is already there.", "at_100_C": {"easiest direction": {"r²SCAN": -12.0, "PBEsol": -9.1, "RPBE": -7.8, "spread": 4.2}, "perfect crystal": {"r²SCAN": 5.2, "PBEsol": 6.1, "RPBE": 6.8, "spread": 1.6}}, "at_400_C": {"easiest direction": {"r²SCAN": -0.6, "PBEsol": 0.9, "RPBE": 1.7, "spread": 2.3}, "perfect crystal": {"r²SCAN": 8.9, "PBEsol": 9.4, "RPBE": 9.8, "spread": 0.9}}}}, "structures": {"of": "C as an interstitial, at the interface, relaxed in r²SCAN", "cell_A": [[11.424, 0.0, 0.0], [-5.712, 9.8935, 0.0], [0.0, 0.0, 22.908]], "interface_at_z_A": 11.45, "symbols": "Si Si Si Si Si Si Si Si Si Ni Ni Ni Ni Ni Ni Ni Ni Ni Si Si Si Si Si Si Si Si Si Si Si Si Si Si Si Si Si Si Si Si Si Si C C C C C C C C C C C C C Si Si Si Si Si Si Si Si Si Ni Ni Ni Ni Ni Ni Ni Ni Ni Si Si Si Si Si Si Si Si Si Si Si Si Si Si Si Si Si Si Ni Ni Ni Ni Ni Ni Ni Ni Ni Si Si Si Si Si Si Si Si Si Si Si Si Si Si Si Si Si Si Ni Ni Ni Ni Ni Ni Ni Ni Ni Si Si Si Si Si Si Si Si Si Si Si Si Si Si Si Si Si Si Si Si Si Si C C C C C C C C C C C C C Si Si Si Si Si Si Si Si Si Si Si Si Si C C C C C C C C C C C C C Si Si Si Si Si Si Si Si Si Si Si Si Si C C C C C C C C C C C C C C", "lowest_form_A": [[-5.71, 9.89, 22.24], [-1.51, 3.4, 22.5], [-3.6, 6.38, 22.5], [-2.0, 9.5, 22.5], [1.99, 3.57, 22.5], [0.0, 6.59, 22.61], [1.63, 9.82, 22.5], [5.72, 3.29, 22.28], [3.52, 6.87, 22.5], [3.66, 8.98, 0.47], [7.67, 2.33, 0.01], [5.58, 5.47, 0.01], [-3.89, 8.56, 0.47], [0.25, 2.24, 0.47], [-1.8, 5.4, 0.63], [-0.13, 8.75, 0.63], [3.9, 2.08, 0.01], [1.94, 5.62, 0.63], [9.62, 1.26, 0.92], [7.59, 4.41, 0.99], [5.52, 7.69, 0.92], [2.0, 0.93, 0.92], [0.13, 4.41, 1.19], [-1.94, 7.57, 1.19], [5.74, 1.11, 0.99], [3.81, 4.36, 0.99], [1.83, 7.79, 1.19], [9.19, 2.22, 20.1], [-5.71, 9.89, 19.83], [0.78, 2.96, 20.07], [-3.53, 7.74, 20.07], [3.04, 0.82, 20.1], [3.93, 3.79, 20.1], [-1.38, 5.36, 20.13], [-0.37, 8.4, 20.13], [6.18, 1.5, 20.1], [7.04, 4.59, 20.1], [1.76, 6.01, 20.13], [2.77, 9.08, 20.07], [4.91, 6.85, 20.1], [-1.0, 3.55, 20.67], [1.23, 1.18, 20.57], [2.13, 4.17, 20.68], [-2.13, 8.99, 20.67], [4.43, 2.07, 20.75], [5.3, 5.02, 20.75], [0.0, 6.59, 20.71], [1.03, 9.65, 20.68], [7.42, 2.79, 20.75], [-3.16, 5.96, 20.68], [3.14, 7.24, 20.67], [9.78, 0.46, 20.57], [6.13, 8.23, 20.57], [-3.76, 8.68, 2.68], [0.11, 2.13, 2.69], [-1.81, 5.42, 2.82], [0.02, 8.72, 2.82], [3.88, 2.12, 2.42], [1.96, 5.49, 2.81], [3.84, 8.78, 2.69], [7.68, 2.18, 2.44], [5.73, 5.44, 2.42], [5.74, 7.56, 3.35], [9.54, 1.11, 3.41], [7.62, 4.34, 3.34], [-1.88, 7.61, 3.56], [2.07, 0.99, 3.35], [0.1, 4.32, 3.54], [1.95, 7.68, 3.56], [5.78, 1.08, 3.36], [3.89, 4.29, 3.31], [-5.64, 9.81, 4.07], [-1.85, 3.27, 4.19], [7.65, 6.5, 4.22], [-1.8, 9.8, 4.25], [2.01, 3.18, 4.11], [0.06, 6.54, 4.3], [7.68, -0.02, 4.23], [5.78, 3.24, 4.1], [3.87, 6.52, 4.14], [-1.84, 7.58, 5.86], [2.05, 0.94, 5.72], [0.12, 4.29, 5.81], [2.01, 7.66, 5.85], [5.81, 1.0, 5.72], [3.92, 4.3, 5.64], [5.83, 7.57, 5.72], [9.62, 1.01, 5.77], [7.7, 4.3, 5.68], [7.74, 6.43, 6.58], [-5.59, 9.76, 6.34], [-1.78, 3.25, 6.52], [0.09, 6.51, 6.62], [-1.76, 9.71, 6.63], [2.04, 3.16, 6.38], [3.91, 6.5, 6.42], [7.68, -0.07, 6.6], [5.8, 3.21, 6.39], [-3.79, 8.67, 7.44], [0.14, 2.01, 7.24], [-1.78, 5.39, 7.44], [0.17, 8.68, 7.51], [3.93, 2.08, 7.12], [2.04, 5.34, 7.13], [3.96, 8.73, 7.33], [7.71, 2.15, 7.17], [5.78, 5.38, 7.16], [0.12, 6.45, 8.94], [-1.78, 9.62, 8.98], [2.09, 3.06, 8.73], [3.9, 6.5, 8.76], [7.72, -0.02, 9.05], [5.81, 3.18, 8.73], [7.75, 6.37, 8.94], [-5.61, 9.74, 10.33], [-1.66, 3.22, 8.85], [-1.66, 5.3, 9.9], [-3.71, 8.45, 9.86], [0.25, 1.99, 9.51], [2.08, 5.24, 9.32], [0.17, 8.67, 9.95], [3.99, 1.99, 9.33], [5.76, 5.33, 9.37], [3.89, 8.76, 9.59], [7.74, 2.2, 9.4], [-1.76, 7.5, 10.5], [2.26, 0.92, 10.32], [0.34, 4.1, 10.34], [1.91, 7.0, 10.56], [5.86, 1.16, 10.29], [3.94, 4.14, 10.21], [5.59, 7.33, 10.36], [9.6, 1.32, 10.29], [7.62, 4.31, 10.29], [-3.49, 7.7, 12.53], [-1.38, 5.36, 12.43], [-0.52, 8.38, 12.54], [0.79, 3.17, 12.56], [1.74, 6.16, 12.68], [2.54, 9.11, 12.56], [2.97, 0.85, 12.6], [3.93, 3.88, 12.57], [4.9, 6.92, 12.62], [-5.74, 9.91, 12.65], [6.08, 1.5, 12.6], [7.06, 4.57, 12.58], [9.21, 2.2, 12.56], [-2.23, 8.98, 13.19], [-0.06, 6.61, 13.17], [0.81, 9.63, 13.21], [2.17, 4.38, 13.18], [3.11, 7.39, 13.22], [9.6, 0.45, 13.2], [4.33, 2.09, 13.17], [5.29, 5.11, 13.17], [6.2, 8.17, 13.25], [1.23, 1.38, 13.2], [7.44, 2.76, 13.16], [-3.1, 5.89, 13.14], [-0.98, 3.58, 13.15], [-3.09, 5.87, 15.06], [-0.94, 3.58, 15.05], [-0.04, 6.61, 15.07], [1.27, 1.33, 15.08], [2.17, 4.35, 15.09], [3.08, 7.37, 15.1], [-2.21, 8.93, 15.08], [4.36, 2.06, 15.08], [5.28, 5.1, 15.08], [6.17, 8.15, 15.11], [0.84, 9.64, 15.1], [7.45, 2.78, 15.08], [9.62, 0.49, 15.09], [-1.78, 7.14, 15.69], [0.4, 4.84, 15.68], [1.3, 7.86, 15.69], [2.6, 2.58, 15.7], [3.51, 5.6, 15.69], [4.39, 8.62, 15.68], [4.81, 0.29, 15.7], [5.7, 3.31, 15.68], [6.6, 6.36, 15.7], [-3.95, 9.44, 15.66], [7.88, 1.01, 15.7], [8.75, 4.08, 15.68], [-0.5, 1.81, 15.65], [8.77, 4.07, 17.58], [-0.49, 1.79, 17.53], [0.4, 4.83, 17.59], [-3.94, 9.43, 17.54], [2.6, 2.57, 17.59], [3.52, 5.59, 17.6], [-1.76, 7.14, 17.59], [4.82, 0.28, 17.6], [5.7, 3.31, 17.59], [6.61, 6.36, 17.59], [1.32, 7.85, 17.59], [7.9, 1.0, 17.59], [4.4, 8.61, 17.55], [-1.35, 5.35, 18.21], [0.81, 3.04, 18.17], [1.75, 6.06, 18.21], [3.07, 0.81, 18.19], [3.95, 3.82, 18.2], [4.86, 6.84, 18.19], [-0.42, 8.39, 18.22], [6.14, 1.53, 18.2], [7.03, 4.57, 18.2], [-3.51, 7.67, 18.17], [2.66, 9.1, 18.18], [9.18, 2.28, 18.18], [-5.72, 9.91, 18.01], [7.89, -1.11, 10.71]], "top_of_the_easiest_route_A": [[-5.71, 9.89, 22.24], [-1.51, 3.4, 22.5], [-3.6, 6.38, 22.5], [-2.0, 9.5, 22.5], [1.99, 3.57, 22.5], [0.0, 6.59, 22.61], [1.63, 9.82, 22.5], [5.72, 3.29, 22.28], [3.52, 6.87, 22.5], [3.66, 8.98, 0.47], [7.67, 2.33, 0.01], [5.58, 5.47, 0.01], [-3.89, 8.56, 0.47], [0.25, 2.24, 0.47], [-1.8, 5.4, 0.63], [-0.13, 8.75, 0.63], [3.9, 2.08, 0.01], [1.94, 5.62, 0.63], [9.62, 1.26, 0.92], [7.59, 4.41, 0.99], [5.52, 7.69, 0.92], [2.0, 0.93, 0.92], [0.13, 4.41, 1.19], [-1.94, 7.57, 1.19], [5.74, 1.11, 0.99], [3.81, 4.36, 0.99], [1.83, 7.79, 1.19], [9.19, 2.22, 20.1], [-5.71, 9.89, 19.83], [0.78, 2.96, 20.07], [-3.53, 7.74, 20.07], [3.04, 0.82, 20.1], [3.93, 3.79, 20.1], [-1.38, 5.36, 20.13], [-0.37, 8.4, 20.13], [6.18, 1.5, 20.1], [7.04, 4.59, 20.1], [1.76, 6.01, 20.13], [2.77, 9.08, 20.07], [4.91, 6.85, 20.1], [-1.0, 3.55, 20.67], [1.23, 1.18, 20.57], [2.13, 4.17, 20.68], [-2.13, 8.99, 20.67], [4.43, 2.07, 20.75], [5.3, 5.02, 20.75], [0.0, 6.59, 20.71], [1.03, 9.65, 20.68], [7.42, 2.79, 20.75], [-3.16, 5.96, 20.68], [3.14, 7.24, 20.67], [9.78, 0.46, 20.57], [6.13, 8.23, 20.57], [-3.8, 8.77, 2.69], [0.08, 2.22, 2.69], [-1.84, 5.48, 2.82], [-0.0, 8.79, 2.81], [3.85, 2.19, 2.42], [1.93, 5.55, 2.82], [3.81, 8.85, 2.69], [7.66, 2.24, 2.41], [5.7, 5.5, 2.42], [5.69, 7.63, 3.38], [9.52, 1.21, 3.35], [7.58, 4.4, 3.32], [-1.9, 7.67, 3.55], [2.02, 1.12, 3.37], [0.06, 4.4, 3.55], [1.93, 7.75, 3.56], [5.77, 1.16, 3.32], [3.86, 4.37, 3.34], [-5.69, 9.91, 4.05], [-1.88, 3.34, 4.19], [7.61, 6.57, 4.18], [-1.84, 9.9, 4.14], [1.97, 3.3, 4.21], [0.04, 6.6, 4.31], [7.66, 0.07, 4.16], [5.74, 3.31, 4.1], [3.81, 6.59, 4.21], [-1.87, 7.68, 5.83], [1.98, 1.14, 5.73], [0.08, 4.41, 5.84], [1.96, 7.75, 5.84], [5.77, 1.14, 5.65], [3.85, 4.44, 5.68], [5.74, 7.69, 5.73], [9.58, 1.16, 5.71], [7.65, 4.4, 5.66], [7.69, 6.54, 6.5], [-5.65, 9.92, 6.3], [-1.84, 3.38, 6.51], [0.06, 6.61, 6.63], [-1.8, 9.88, 6.41], [1.98, 3.38, 6.55], [3.8, 6.62, 6.55], [7.66, 0.06, 6.47], [5.75, 3.32, 6.39], [-3.8, 8.83, 7.21], [0.08, 2.14, 7.32], [-1.83, 5.53, 7.45], [0.11, 8.82, 7.29], [3.87, 2.21, 7.15], [1.93, 5.53, 7.49], [3.91, 8.9, 7.3], [7.66, 2.27, 7.14], [5.71, 5.5, 7.16], [0.04, 6.66, 9.02], [-1.74, 9.9, 8.66], [2.0, 3.33, 8.93], [3.78, 6.75, 8.88], [7.67, 0.16, 8.82], [5.7, 3.34, 8.74], [7.57, 6.48, 8.8], [-5.55, 10.03, 10.31], [-1.81, 3.38, 8.85], [-1.78, 5.45, 9.88], [-3.98, 8.66, 9.43], [0.06, 2.32, 9.58], [1.98, 5.69, 9.89], [0.1, 8.92, 9.6], [3.89, 2.15, 9.37], [5.63, 5.49, 9.38], [3.84, 9.02, 9.6], [7.65, 2.38, 9.34], [-2.55, 7.37, 10.64], [2.76, 0.58, 10.53], [0.21, 4.36, 10.46], [1.98, 7.97, 10.41], [5.86, 1.31, 10.24], [3.87, 4.3, 10.28], [5.54, 7.56, 10.32], [9.46, 1.41, 10.29], [7.51, 4.43, 10.29], [-3.47, 7.57, 12.73], [-1.37, 5.31, 12.44], [-0.5, 8.44, 12.52], [0.79, 3.11, 12.57], [1.78, 6.06, 12.4], [2.6, 9.02, 12.56], [3.0, 0.8, 12.76], [3.94, 3.84, 12.59], [4.92, 6.89, 12.58], [-5.7, 9.9, 12.64], [6.11, 1.5, 12.59], [7.07, 4.54, 12.62], [9.21, 2.17, 12.58], [-2.19, 8.92, 13.28], [-0.03, 6.61, 13.02], [0.86, 9.62, 13.17], [2.17, 4.32, 13.17], [3.12, 7.28, 13.16], [9.64, 0.41, 13.2], [4.36, 2.06, 13.21], [5.31, 5.08, 13.18], [6.21, 8.13, 13.26], [1.25, 1.34, 13.25], [7.46, 2.73, 13.18], [-3.06, 5.79, 13.27], [-0.97, 3.53, 13.17], [-3.06, 5.81, 15.13], [-0.93, 3.54, 15.06], [-0.01, 6.6, 15.01], [1.28, 1.31, 15.12], [2.18, 4.32, 15.07], [3.08, 7.31, 15.05], [-2.18, 8.89, 15.14], [4.38, 2.05, 15.11], [5.29, 5.08, 15.09], [6.18, 8.12, 15.12], [0.86, 9.62, 15.08], [7.46, 2.76, 15.09], [9.64, 0.46, 15.08], [-1.74, 7.1, 15.7], [0.4, 4.82, 15.65], [1.32, 7.83, 15.66], [2.62, 2.56, 15.71], [3.52, 5.56, 15.69], [4.39, 8.58, 15.66], [4.84, 0.26, 15.72], [5.71, 3.3, 15.7], [6.61, 6.34, 15.72], [-3.94, 9.41, 15.68], [7.89, 0.98, 15.69], [8.77, 4.03, 15.72], [-0.49, 1.78, 15.66], [8.78, 4.04, 17.61], [-0.49, 1.78, 17.54], [0.41, 4.82, 17.58], [-3.94, 9.42, 17.55], [2.61, 2.55, 17.59], [3.52, 5.57, 17.59], [-1.74, 7.11, 17.6], [4.84, 0.26, 17.61], [5.71, 3.3, 17.6], [6.61, 6.35, 17.6], [1.33, 7.83, 17.58], [7.9, 0.98, 17.59], [4.4, 8.58, 17.54], [-1.34, 5.34, 18.22], [0.82, 3.04, 18.17], [1.75, 6.05, 18.21], [3.08, 0.8, 18.19], [3.95, 3.81, 18.21], [4.86, 6.82, 18.19], [-0.41, 8.38, 18.22], [6.15, 1.52, 18.21], [7.04, 4.56, 18.21], [-3.49, 7.66, 18.18], [2.66, 9.08, 18.17], [9.19, 2.26, 18.2], [-5.72, 9.89, 18.01], [-1.7, 8.96, 10.42]]}, "notes_on_the_results": {"doubts": ["For C as an interstitial, at the interface: its lowest form also has Si of the clean cell over 0.7 Å from any site, as when the guest pushes an atom aside or takes its place, or the other material flexes."]}, "run_times": ["search for forms and paths on the learned potential PET-MAD (213 atoms): 16,907 s on 16 vCPUs (AMD EPYC).", "r²SCAN relaxations of forms, paths and saddles in the DFT code, 8 runs (213 atoms): 13 to 222 s each on one H100.", "force constants on the learned potential PET-MAD, from which DFT's optimiser starts, 6 runs (213 atoms): 84 to 360 s each on 8 vCPUs (AMD EPYC, Intel Xeon).", "search for forms and paths on the learned potential PET-MAD, 10 runs (97 to 213 atoms): 3 to 1,288 s each on 8 vCPUs (AMD EPYC, Intel Xeon).", "r²SCAN single point, with a search for lower electronic states, in the DFT code, 10 runs (213 atoms): 34 to 50 s each on one H100.", "PBEsol stresses of the perfect crystal, for its lattice, in the DFT code (3 atoms): 6 s on 16 vCPUs (AMD EPYC).", "PBEsol single point, with a search for lower electronic states, in the DFT code, 2 runs (213 atoms): 22 to 24 s each on one H100.", "RPBE stresses of the perfect crystal, for its lattice, in the DFT code (3 atoms): 6 s on 16 vCPUs (AMD EPYC).", "RPBE single point, with a search for lower electronic states, in the DFT code, 2 runs (213 atoms): 22 to 32 s each on one H100.", "r²SCAN single point, with a search for lower electronic states, in the DFT code (212 atoms): 696 s on 16 vCPUs (AMD EPYC).", "PBEsol single point, with a search for lower electronic states, in the DFT code (212 atoms): 329 s on 16 vCPUs (AMD EPYC).", "RPBE single point, with a search for lower electronic states, in the DFT code (212 atoms): 339 s on 16 vCPUs (AMD EPYC).", "r²SCAN relaxations of forms, paths and saddles in the DFT code, 6 runs (97 atoms): 101 to 359 s each on 8 vCPUs (AMD EPYC, Intel Xeon).", "r²SCAN single point, with a search for lower electronic states, in the DFT code, 5 runs (96 to 97 atoms): 311 to 1,004 s each on 8 vCPUs (AMD EPYC, Intel Xeon).", "PBEsol single point, with a search for lower electronic states, in the DFT code, 4 runs (96 to 97 atoms): 169 to 234 s each on 8 vCPUs (AMD EPYC, AMD EPYC 9755, Intel Xeon).", "RPBE single point, with a search for lower electronic states, in the DFT code, 4 runs (96 to 97 atoms): 176 to 262 s each on 8 vCPUs (AMD EPYC, AMD EPYC 9755, Intel Xeon)."]}